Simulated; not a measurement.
{"formula": "La12Ga9Ge11", "space_group": "Amm2", "property": "orbital make-up of the electronic states", "method": {"name": "r²SCAN, with Löwdin's projections of the states", "program": "our DFT code", "known_error": "In our tests on 61 crystals, our DFT code and VASP agreed within 0.05 eV on a centre and 1 point on a share nine times in ten, but another choice of orbitals often changes a share by 10 to 60% of itself, and typically moves a centre by 0.1 eV, or by 0.3 for an early metal's d and 0.7 for a metal's p."}, "notes": ["Our DFT code projects the states on free atoms' orbitals, made orthogonal by Löwdin's method, and our own script averages over energy, so counts and shares are approximate.", "A shell's centre is the mean energy of the middle 80% of its filled states, over all its element's atoms, and its marks are the means around their 10% and 90% points. Its count includes its share of the bonds, so a formally empty shell has one too.", "Energies are from the Fermi level, and states are counted down to −12 eV, or −17 for La 5d, Ga 4s, Ga 4p, Ge 4s and Ge 4p. A shell may have gaps between its marks, so its centre is a mean and needn't be a level. Weight in a distant band can pull a mark far out, and the centre too.", "Densities of states are of both spins, and are converged to about 5%, except beside narrow peaks and in dips. Those at the Fermi level are averaged over about 0.1 eV, so beside a steep edge they take in its tail.", "The rest of the states lies in shells that aren't named, such as most elements' outer s, or in no orbital, as between the atoms. Most metals' empty p shells aren't projected on, so their neighbours' counts and shares take in part of that weight.", "The d shell of La is wide enough to take in part of the neighbours' states, so its weight in the filled states and at the Fermi level can be too high.", "The f shell of La is empty in the free atom, so its count is mixed in from other states, and its weight in the filled states and at the Fermi level depends much on the projection."], "values": {"filled_shells": {"La 5d": {"electrons_per_atom": 2.2, "centre_eV": -2.16, "lower_mark_eV": -6.8, "upper_mark_eV": -0.4}, "La 4f": {"electrons_per_atom": 0.2, "centre_eV": -1.49, "lower_mark_eV": -4.8, "upper_mark_eV": -0.2}, "Ga 4s": {"electrons_per_atom": 1.1, "centre_eV": -5.86, "lower_mark_eV": -9.1, "upper_mark_eV": -2.6}, "Ga 4p": {"electrons_per_atom": 1.9, "centre_eV": -2.64, "lower_mark_eV": -8.5, "upper_mark_eV": -0.6}, "Ge 4s": {"electrons_per_atom": 1.3, "centre_eV": -8.18, "lower_mark_eV": -10.9, "upper_mark_eV": -4.7}, "Ge 4p": {"electrons_per_atom": 2.7, "centre_eV": -2.54, "lower_mark_eV": -6.6, "upper_mark_eV": -0.9}}, "states_at_the_fermi_level_per_eV_per_atom": 0.37, "mean_states_per_eV_per_atom_in_ranges_from_the_fermi_level": {"−1.5 to 0 eV": 0.53, "−0.3 to 0 eV": 0.42, "0 to 0.3 eV": 0.29, "0 to 1.5 eV": 0.55}, "shares_at_the_fermi_level_percent": {"La 5d": 54, "Ga 4p": 18, "Ge 4p": 16, "La 4f": 7, "Ga 4s": 1, "Ge 4s": 1, "the rest": 3}, "states_at_the_fermi_level_per_eV_per_atom_of_its_element": {"La 5d": 0.53, "La 4f": 0.072, "Ga 4s": 0.017, "Ga 4p": 0.24, "Ge 4s": 0.007, "Ge 4p": 0.17}}, "structure": {"cell": {"a": 19.539, "b": 9.901, "c": 8}, "sites": [["La", "2a", 0, 0, 0], ["La", "2b", 0.5, 0, 0.0061], ["La", "4c", 0.2492, 0, 0.6951], ["La", "8f", 0.1253, 0.2039, 0.3484], ["La", "8f", 0.3749, 0.2026, 0.3505], ["Ga", "2a", 0, 0, 0.397], ["Ga", "4c", 0.0919, 0, 0.6508], ["Ga", "4c", 0.1555, 0, 0.0425], ["Ga", "4c", 0.3445, 0, 0.0412], ["Ga", "4c", 0.405, 0, 0.6598], ["Ge", "2b", 0.5, 0, 0.4039], ["Ge", "4c", 0.2499, 0, 0.2974], ["Ge", "4d", 0, 0.1945, 0.6325], ["Ge", "4e", 0.5, 0.1918, 0.637], ["Ge", "8f", 0.2499, 0.1923, 0.0638]], "relaxed_in": "r²SCAN", "starting_structure": "a guess, made by putting other elements into another crystal's structure, and relaxing or resizing it with learned potentials"}, "ground_state": {"method": "r²SCAN", "program": "our DFT code", "energy_above_hull_meV_per_atom": 16, "magnetic_order": "none"}, "notes_on_the_results": {"notes": ["Within 1.5 eV of the Fermi level the density of states, per eV and atom and averaged over about 0.1 eV, is highest (1.01) at +1.40 eV. Within 1.5 eV of the Fermi level it is lowest (0.23) at +0.30 eV."]}, "run_times": {"this_property": ["Our DFT code, r²SCAN single point with density of states (32 atoms, 108 k-points, 484-point k-mesh for the density of states): 19 min on 16 vCPUs (Intel Xeon)."]}}